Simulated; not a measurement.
{"material": "amorphous Si₇₈Al₁₇Ta₅ oxide", "family": "silicate, aluminate and oxynitride glasses", "design": {"Al": 17, "Mg": 0, "Sr": 0, "La": 0, "Y": 0, "Sc": 0, "Ta": 5, "Ti": 0, "nitrogen": 0}, "nominal_atomic_percent": {"Si": 26.53, "Al": 5.78, "Ta": 1.7, "O": 65.99}, "method": "One small cell of this glass, which a learned potential quenched from the melt. r²SCAN in the DFT code relaxed the atoms without spin, in a cell whose volume the potential had set, and HSE06 was run on the result. A gap lies between a cell's highest filled and lowest empty levels at Γ, so tail and defect states count. The formation energy is from the elements' crystals and O₂ and N₂ molecules, with no correction. The quench is many orders of magnitude faster than any real melt's, and the glass has no hydrogen or pores, so a deposited film may be denser or lighter. This composition may crystallise or unmix when it is really melted.", "check_against_measurements": "None of these values has been checked against measurements.", "atoms_in_the_cell": {"Al": 5, "O": 52, "Si": 21, "Ta": 1}, "shows_crystalline_order": false, "formation_energy_ev_per_atom": -2.958, "r2scan_gap_ev": 4.266, "hse06_gap_ev": 5.503, "relaxation": {"converged": true, "steps": 9, "energy_change_ev": -0.095, "largest_force_left_ev_per_angstrom": 0.025}, "structure_from_the_learned_potential": {"cubic_cell_side_angstrom": 10.574, "positions_angstrom": {"Al": [[6.862, 10.212, 2.169], [7.049, 1.9, 6.518], [5.756, 9.233, 9.941], [7.69, 4.828, 7.733], [10.519, 3.609, 7.554]], "O": [[0.61, 9.014, 6.398], [1.642, 9.429, 8.755], [3.064, 9.161, 2.171], [9.232, 10.238, 8.086], [2.291, 0.662, 10.544], [6.626, 5.557, 8.883], [5.166, 1.773, 6.595], [3.199, 0.879, 8.088], [3.709, 7.789, 4.711], [7.914, 2.276, 4.919], [0.407, 7.172, 8.287], [1.497, 4.336, 7.327], [3.862, 3.494, 8.002], [3.13, 3.034, 5.546], [7.612, 5.709, 6.261], [0.042, 6.063, 0.092], [1.05, 7.501, 2.056], [6.696, 9.559, 8.574], [4.099, 9.507, 9.698], [0.509, 4.818, 2.278], [8.018, 8.291, 6.673], [7.367, 0.243, 6.409], [10.096, 3.076, 5.974], [7.183, 3.854, 2.884], [7.311, 1.2, 2.692], [9.985, 2.64, 3.396], [8.562, 7.091, 9.608], [9.225, 6.668, 2.482], [0.679, 10.242, 1.842], [6.149, 7.682, 10.557], [3.656, 5.492, 6.188], [5.534, 7.387, 6.362], [3.635, 0.536, 4.756], [7.256, 5.464, 0.8], [10.196, 0.45, 10.369], [2.837, 7.755, 7.158], [1.495, 9.367, 4.06], [5.533, 9.695, 3.195], [8.038, 8.997, 2.25], [7.428, 3.166, 7.529], [9.672, 8.584, 4.257], [6.565, 2.86, 0.588], [5.397, 2.445, 4.161], [9.503, 4.972, 8.339], [10.15, 0.54, 4.991], [9.091, 3.562, 1.092], [7.337, 7.396, 4.291], [7.998, 1.442, 9.544], [5.381, 1.674, 9.255], [0.846, 2.323, 1.295], [6.313, 0.068, 0.495], [10.322, 2.173, 8.477]], "Si": [[2.969, 4.146, 6.778], [7.809, 9.696, 7.459], [2.84, 10.362, 9.284], [7.09, 6.482, 10.099], [6.601, 1.521, 10.278], [8.528, 7.911, 3.304], [0.872, 0.815, 0.704], [9.462, 0.963, 9.047], [3.952, 7.078, 6.18], [0.114, 9.571, 4.989], [7.113, 7.176, 5.902], [9.945, 6.345, 9.211], [7.53, 3.972, 1.291], [0.022, 6.274, 1.712], [1.366, 8.312, 7.637], [9.639, 2.091, 4.849], [1.462, 8.996, 2.435], [6.92, 2.439, 3.58], [10.41, 3.355, 2.023], [4.362, 1.979, 8.082], [4.255, 1.959, 5.185]], "Ta": [[3.865, 9.437, 3.843]]}}, "structure_relaxed_by_dft": {"cubic_cell_side_angstrom": 10.574, "positions_angstrom": {"Al": [[6.853, 10.199, 2.155], [7.046, 1.868, 6.481], [5.748, 9.224, 9.917], [7.677, 4.798, 7.734], [10.55, 3.624, 7.559]], "O": [[0.609, 8.97, 6.384], [1.63, 9.464, 8.725], [3.055, 9.141, 2.166], [9.203, 10.346, 8.011], [2.278, 0.641, 10.547], [6.61, 5.507, 8.893], [5.159, 1.768, 6.596], [3.194, 0.923, 8.116], [3.76, 7.859, 4.778], [7.952, 2.252, 4.909], [0.401, 7.184, 8.314], [1.526, 4.362, 7.296], [3.893, 3.53, 7.986], [3.17, 3.07, 5.522], [7.619, 5.707, 6.274], [10.565, 6.062, 0.103], [1.025, 7.491, 2.049], [6.695, 9.615, 8.572], [4.083, 9.502, 9.68], [0.494, 4.803, 2.27], [8.038, 8.285, 6.728], [7.3, 0.198, 6.331], [10.135, 3.06, 5.981], [7.187, 3.845, 2.896], [7.359, 1.176, 2.672], [10.01, 2.619, 3.391], [8.525, 7.083, 9.575], [9.217, 6.653, 2.518], [0.673, 10.233, 1.834], [6.122, 7.669, 10.535], [3.703, 5.515, 6.188], [5.558, 7.402, 6.456], [3.603, 0.56, 4.743], [7.269, 5.473, 0.813], [10.186, 0.39, 10.341], [2.843, 7.737, 7.202], [1.5, 9.36, 4.044], [5.497, 9.722, 3.195], [7.978, 8.932, 2.232], [7.451, 3.132, 7.487], [9.656, 8.615, 4.229], [6.541, 2.869, 0.612], [5.455, 2.369, 4.171], [9.507, 4.971, 8.334], [10.184, 0.533, 5.009], [9.069, 3.557, 1.099], [7.322, 7.427, 4.339], [8.016, 1.467, 9.586], [5.406, 1.687, 9.238], [0.812, 2.308, 1.259], [6.292, 0.064, 0.494], [10.354, 2.218, 8.536]], "Si": [[3.0, 4.172, 6.766], [7.795, 9.719, 7.441], [2.84, 10.378, 9.277], [7.067, 6.464, 10.09], [6.608, 1.529, 10.294], [8.501, 7.894, 3.321], [0.844, 0.797, 0.683], [9.467, 1.001, 9.042], [3.985, 7.101, 6.231], [0.125, 9.562, 4.982], [7.129, 7.179, 5.951], [9.915, 6.35, 9.211], [7.512, 3.979, 1.302], [10.571, 6.259, 1.717], [1.366, 8.301, 7.649], [9.675, 2.083, 4.856], [1.446, 8.982, 2.424], [6.969, 2.408, 3.569], [10.396, 3.342, 2.006], [4.377, 2.007, 8.089], [4.274, 1.962, 5.182]], "Ta": [[3.842, 9.462, 3.841]]}}, "run_times": ["a learned potential's quench at 7 K/ps in LAMMPS, 4 melts to a run, 4 runs (400 atoms): 3,876 to 3,936 s each on 4 vCPUs (AMD EPYC).", "a learned potential's quench of 6 small cells in LAMMPS (79 atoms): 328 s on 4 vCPUs (AMD EPYC).", "r²SCAN relaxation, 6 runs (79 to 80 atoms): 21 to 51 s each on 16 vCPUs (AMD EPYC).", "r²SCAN single point, 6 runs (79 to 80 atoms): 8 to 11 s each on 16 vCPUs (AMD EPYC).", "HSE06 single point, 6 runs (79 to 80 atoms): 18 to 23 s each on 16 vCPUs (AMD EPYC, Intel Xeon)."]}